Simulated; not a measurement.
{"formula": "La2SiO4(CO3)", "space_group": "P-1", "property": "Raman spectrum", "method": {"name": "harmonic modes at Γ, from force constants, Born charges and Raman tensors by perturbation theory in r²SCAN, with Placzek's formula for a powder's areas at 532 nm and 300 K, off resonance", "program": "The DFT code, with our own scripts for the modes, their symmetries and their areas", "known_error": "In our tests on 40 insulators, half of 110 measured Raman lines were met within 1.4%, and nine in ten within 7%; the line of largest area was the one that is measured strongest in 8 of 10 crystals (whose spectra we took from memory), and no efficiency was set against a measured one."}, "notes": ["Strongest means of largest area. Widths aren't calculated, and a narrow line may stand taller.", "Only a few kinds of bond are examined in naming a mode's motion, so it may also stretch others.", "The remaining notes are on the crystal's structure and ground state.", "The gap in r²SCAN is typically 20 to 30% too narrow, by our tests."], "caution": "Some of these results are doubtful; see the notes after them.", "structure": {"cell": {"a": 6.751, "b": 6.759, "c": 7.028, "alpha": 94.42, "beta": 117.38, "gamma": 90.76}, "sites": [["La", "2i", 0.2177, 0.361, 0.2888], ["La", "2i", 0.2496, 0.0956, 0.7886], ["Si", "2i", 0.2471, 0.8502, 0.2711], ["C", "2i", 0.3155, 0.5969, 0.7666], ["O", "2i", 0.0141, 0.723, 0.1013], ["O", "2i", 0.1628, 0.0181, 0.3987], ["O", "2i", 0.1735, 0.7255, 0.7531], ["O", "2i", 0.2407, 0.4244, 0.6617], ["O", "2i", 0.3647, 0.9706, 0.1539], ["O", "2i", 0.4036, 0.6916, 0.4278], ["O", "2i", 0.475, 0.3613, 0.1201]], "relaxed_in": "r²SCAN", "starting_structure": "a guess, made by putting other elements into another crystal's structure, and relaxing or resizing it with learned potentials"}, "values": {"lines_allowed_by_symmetry": 33, "strongest_line_cm-1": 302, "strongest_line_percent_of_area": 10, "strongest_line_efficiency_1e-9_per_cm_per_sr": 31, "total_efficiency_1e-9_per_cm_per_sr": 320, "lines": [{"frequency_cm-1": 65, "symmetry": "Ag", "area_percent_of_strongest": 71, "kinetic_energy_and_motion": "La 80%, O 16%"}, {"frequency_cm-1": 86, "symmetry": "Ag", "area_percent_of_strongest": 27, "kinetic_energy_and_motion": "La 83%"}, {"frequency_cm-1": 93, "symmetry": "Ag", "area_percent_of_strongest": 1, "kinetic_energy_and_motion": "La 79%, O 19%"}, {"frequency_cm-1": 121, "symmetry": "Ag", "area_percent_of_strongest": 10, "kinetic_energy_and_motion": "La 74%, O 19%"}, {"frequency_cm-1": 128, "symmetry": "Ag", "area_percent_of_strongest": 59, "kinetic_energy_and_motion": "O 77%"}, {"frequency_cm-1": 146, "symmetry": "Ag", "area_percent_of_strongest": 19, "kinetic_energy_and_motion": "La 71%, O 20%"}, {"frequency_cm-1": 156, "symmetry": "Ag", "area_percent_of_strongest": 10, "kinetic_energy_and_motion": "La 58%, O 34%"}, {"frequency_cm-1": 170, "symmetry": "Ag", "area_percent_of_strongest": 12, "kinetic_energy_and_motion": "O 62%, La 32%"}, {"frequency_cm-1": 186, "symmetry": "Ag", "area_percent_of_strongest": 31, "kinetic_energy_and_motion": "O 57%, La 34%"}, {"frequency_cm-1": 198, "symmetry": "Ag", "area_percent_of_strongest": 28, "kinetic_energy_and_motion": "O 78%; stretches La–O"}, {"frequency_cm-1": 220, "symmetry": "Ag", "area_percent_of_strongest": 34, "kinetic_energy_and_motion": "O 66%, Si 17%; stretches La–O"}, {"frequency_cm-1": 224, "symmetry": "Ag", "area_percent_of_strongest": 55, "kinetic_energy_and_motion": "O 86%"}, {"frequency_cm-1": 237, "symmetry": "Ag", "area_percent_of_strongest": 63, "kinetic_energy_and_motion": "O 70%, La 16%; stretches La–O"}, {"frequency_cm-1": 249, "symmetry": "Ag", "area_percent_of_strongest": 42, "kinetic_energy_and_motion": "O 86%; turns SiO₄ groups"}, {"frequency_cm-1": 255, "symmetry": "Ag", "area_percent_of_strongest": 60, "kinetic_energy_and_motion": "O 89%; turns SiO₄ groups"}, {"frequency_cm-1": 264, "symmetry": "Ag", "area_percent_of_strongest": 30, "kinetic_energy_and_motion": "O 75%; stretches La–O"}, {"frequency_cm-1": 302, "symmetry": "Ag", "area_percent_of_strongest": 100, "kinetic_energy_and_motion": "O 89%; turns CO₃ groups"}, {"frequency_cm-1": 325, "symmetry": "Ag", "area_percent_of_strongest": 41, "kinetic_energy_and_motion": "O 95%; turns CO₃ groups"}, {"frequency_cm-1": 359, "symmetry": "Ag", "area_percent_of_strongest": 74, "kinetic_energy_and_motion": "O 99%; bends SiO₄ groups"}, {"frequency_cm-1": 401, "symmetry": "Ag", "area_percent_of_strongest": 46, "kinetic_energy_and_motion": "O 94%; bends SiO₄ groups"}, {"frequency_cm-1": 496, "symmetry": "Ag", "area_percent_of_strongest": 9, "kinetic_energy_and_motion": "O 81%, Si 18%; bends SiO₄ groups"}, {"frequency_cm-1": 517, "symmetry": "Ag", "area_percent_of_strongest": 3, "kinetic_energy_and_motion": "O 73%, Si 26%; bends SiO₄ groups"}, {"frequency_cm-1": 539, "symmetry": "Ag", "area_percent_of_strongest": 6, "kinetic_energy_and_motion": "O 76%, Si 23%; bends SiO₄ groups"}, {"frequency_cm-1": 681, "symmetry": "Ag", "area_percent_of_strongest": 2, "kinetic_energy_and_motion": "O 91%; bends CO₃ groups"}, {"frequency_cm-1": 721, "symmetry": "Ag", "area_percent_of_strongest": 7, "kinetic_energy_and_motion": "O 93%; bends CO₃ groups"}, {"frequency_cm-1": 826, "symmetry": "Ag", "area_percent_of_strongest": 19, "kinetic_energy_and_motion": "O 72%, Si 28%; stretches Si–O"}, {"frequency_cm-1": 834, "symmetry": "Ag", "area_percent_of_strongest": 11, "kinetic_energy_and_motion": "C 49%, O 43%; bends CO₃ groups"}, {"frequency_cm-1": 847, "symmetry": "Ag", "area_percent_of_strongest": 29, "kinetic_energy_and_motion": "O 61%, C 27%; stretches Si–O"}, {"frequency_cm-1": 885, "symmetry": "Ag", "area_percent_of_strongest": 19, "kinetic_energy_and_motion": "O 57%, Si 42%; stretches Si–O antisymmetrically"}, {"frequency_cm-1": 952, "symmetry": "Ag", "area_percent_of_strongest": 22, "kinetic_energy_and_motion": "O 57%, Si 42%; stretches Si–O antisymmetrically"}, {"frequency_cm-1": 1110, "symmetry": "Ag", "area_percent_of_strongest": 51, "kinetic_energy_and_motion": "O 99%; stretches C–O symmetrically"}, {"frequency_cm-1": 1402, "symmetry": "Ag", "area_percent_of_strongest": 25, "kinetic_energy_and_motion": "C 74%, O 26%; stretches C–O antisymmetrically"}, {"frequency_cm-1": 1466, "symmetry": "Ag", "area_percent_of_strongest": 18, "kinetic_energy_and_motion": "C 74%, O 26%; stretches C–O antisymmetrically"}], "optical_modes_by_where_symmetry_allows_them": {"Raman": "33Ag", "infrared": "30Au"}, "mean_electronic_permittivity": 3.46}, "ground_state": {"method": "r²SCAN", "program": "dft", "energy_above_hull_meV_per_atom": 0, "magnetic_order": "none"}, "notes_on_the_results": {"notes": ["The line at 359 cm⁻¹ is 74% as strong as the strongest, so the calculation's error could make them change places.", "In the vibration at 302 cm⁻¹, with the largest move of an atom taken as 0.1 Å, the first-order changes of length include −0.06 to +0.09 Å for La–O (2.45 to 2.92 Å long, and changing most at 2.55).", "For the three strongest lines, the sites with at least 15% of the kinetic energy are: O4 (69%) in the Ag line at 302 cm⁻¹; O5 (29%), O2 (27%), O1 (23%) and O6 (19%) in the Ag line at 359 cm⁻¹; La1 (74%) in the Ag line at 65 cm⁻¹. An element's sites are numbered in the structure's order.", "A separate calculation of its harmonic spectrum, by frozen waves, found no imaginary mode at its own wavevectors."]}, "run_times": {"this_property": ["r²SCAN DFPT Γ-point phonons, permittivity and Born charges with their ground state (22 atoms, 48 k-points, further k-points of its own for the field's response): 55 s on 16 vCPUs (AMD EPYC).", "r²SCAN DFPT Raman tensors and χ⁽²⁾ with their ground state (22 atoms, 3×3×3 k-mesh, further k-points of its own for the field's response): 97 s on 16 vCPUs (Intel Xeon).", "Together these used 41 vCPU-minutes."]}}